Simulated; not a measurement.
{"series": "Selective deposition: each precursor on a layer of SiMe₂Cl₂ [dichlorodimethylsilane] on bare TiN(100)", "what_changes": "the precursor", "about": "These values are gathered from the members' own records, and the series may have further members that aren't given here. A pair of members is compared in the methods that have both. The methods disagree on it if two put it in opposite orders, each by more than any stated margin, and it's otherwise too close to tell if one is within that margin. Signs are counted likewise. A percentage is null where the mean size is within the margin. Agreement between methods doesn't show that they're right.", "quantities": [{"quantity": "the whole precursor's adsorption energy on the full layer, in eV", "methods_and_checks": ["Plane-wave PAW DFT on slabs in the DFT code. Learned potentials proposed the structures, r²SCAN+rVV10 converged them, and any other method is a single point on those. Energies have no zero-point terms. Each member has the fastest of its searched reactions, by transition-state theory at 250 °C and 10 Pa, so the sort can change along the series. A product can fall back until its by-product leaves, or until a further step uses it up, which is assumed to take a second. An H atom that splits off an arriving molecule on a metal is assumed not to return. The layer is one packing in a small periodic cell, on an ideal slab, and a missing molecule repeats in every cell. A real layer has a range of gaps, and boundaries and dirt, and can spread aside to make room. A co-reactant can also change it, as by hydrolysing a silane's remaining ligands. So these numbers don't say whether a real film grows. No barrier in a layer has been checked against a measurement. Forty cases on layers were searched again, from another seed and with twice the effort. In r²SCAN+rVV10, 76 bound states moved by 0.06 eV on average (5% of the binding), and three were lower by 0.2 to 0.9 eV. 126 reactions' tops moved by 0.15 eV (13% of their mean distance from the gas's level): 12 were lower by 0.2 to 1.3 eV, and 14 higher by 0.2 to 1.0. So the fastest rate at 250 °C moved over a hundredfold on 17 of 75 faces. Both searches share their potentials and their rules for sites, and can miss the same path. These are calculated steps on ideal slabs, and no forecast of whether or where a film grows, even where the methods agree. A rule that we built on such steps called 22 of 50 published cases of selective deposition rightly (44%), where always saying “no selectivity” gets 25."], "members": [{"member": "Ru(EtCp)₂ [bis(ethylcyclopentadienyl)ruthenium]", "r²SCAN+rVV10": -1.02, "rev-vdW-DF2": -0.83, "optB88-vdW": -1.16}, {"member": "Ru(tmm)(CO)₃ [tricarbonyl(trimethylenemethane)ruthenium]", "r²SCAN+rVV10": -1.07, "rev-vdW-DF2": -0.91, "optB88-vdW": -1.16}], "agreement": {"margin": 0.1, "all methods": {"on_each_member's_sign": {"agree": 2, "disagree": 0}, "on_each_pair's_order": {"agree": 0, "disagree": 0, "too_close_to_tell": 1}}, "rev-vdW-DF2 against r²SCAN+rVV10": {"on_each_member's_sign": {"agree": 2, "disagree": 0}, "on_each_pair's_order": {"agree": 0, "disagree": 0, "too_close_to_tell": 1}, "mean_difference": 0.175, "mean_absolute_difference_as_percent_of_the_mean_size": 16.7, "mean_absolute_difference_in_changes_between_members_as_percent_of_their_mean_size": null}, "optB88-vdW against r²SCAN+rVV10": {"on_each_member's_sign": {"agree": 2, "disagree": 0}, "on_each_pair's_order": {"agree": 0, "disagree": 0, "too_close_to_tell": 1}, "mean_difference": -0.115, "mean_absolute_difference_as_percent_of_the_mean_size": 11.0, "mean_absolute_difference_in_changes_between_members_as_percent_of_their_mean_size": null}}}, {"quantity": "the whole precursor's adsorption energy on the layer with one molecule missing, in eV", "methods_and_checks": ["Plane-wave PAW DFT on slabs in the DFT code. Learned potentials proposed the structures, r²SCAN+rVV10 converged them, and any other method is a single point on those. Energies have no zero-point terms. Each member has the fastest of its searched reactions, by transition-state theory at 250 °C and 10 Pa, so the sort can change along the series. A product can fall back until its by-product leaves, or until a further step uses it up, which is assumed to take a second. An H atom that splits off an arriving molecule on a metal is assumed not to return. The layer is one packing in a small periodic cell, on an ideal slab, and a missing molecule repeats in every cell. A real layer has a range of gaps, and boundaries and dirt, and can spread aside to make room. A co-reactant can also change it, as by hydrolysing a silane's remaining ligands. So these numbers don't say whether a real film grows. No barrier in a layer has been checked against a measurement. Forty cases on layers were searched again, from another seed and with twice the effort. In r²SCAN+rVV10, 76 bound states moved by 0.06 eV on average (5% of the binding), and three were lower by 0.2 to 0.9 eV. 126 reactions' tops moved by 0.15 eV (13% of their mean distance from the gas's level): 12 were lower by 0.2 to 1.3 eV, and 14 higher by 0.2 to 1.0. So the fastest rate at 250 °C moved over a hundredfold on 17 of 75 faces. Both searches share their potentials and their rules for sites, and can miss the same path. These are calculated steps on ideal slabs, and no forecast of whether or where a film grows, even where the methods agree. A rule that we built on such steps called 22 of 50 published cases of selective deposition rightly (44%), where always saying “no selectivity” gets 25."], "members": [{"member": "Ru(EtCp)₂ [bis(ethylcyclopentadienyl)ruthenium]", "r²SCAN+rVV10": -1.4, "rev-vdW-DF2": -1.2, "optB88-vdW": -1.5}, {"member": "Ru(tmm)(CO)₃ [tricarbonyl(trimethylenemethane)ruthenium]", "r²SCAN+rVV10": -1.14, "rev-vdW-DF2": -0.9, "optB88-vdW": -1.16}], "agreement": {"margin": 0.1, "all methods": {"on_each_member's_sign": {"agree": 2, "disagree": 0}, "on_each_pair's_order": {"agree": 1, "disagree": 0}}, "rev-vdW-DF2 against r²SCAN+rVV10": {"on_each_member's_sign": {"agree": 2, "disagree": 0}, "on_each_pair's_order": {"agree": 1, "disagree": 0}, "mean_difference": 0.22, "mean_absolute_difference_as_percent_of_the_mean_size": 17.3, "mean_absolute_difference_in_changes_between_members_as_percent_of_their_mean_size": 15.4}, "optB88-vdW against r²SCAN+rVV10": {"on_each_member's_sign": {"agree": 2, "disagree": 0}, "on_each_pair's_order": {"agree": 1, "disagree": 0}, "mean_difference": -0.06, "mean_absolute_difference_as_percent_of_the_mean_size": 4.7, "mean_absolute_difference_in_changes_between_members_as_percent_of_their_mean_size": 30.8}}}, {"quantity": "the energy of the fastest reaction's top on the layer with one molecule missing, from the reactants, in eV", "methods_and_checks": ["Plane-wave PAW DFT on slabs in the DFT code. Learned potentials proposed the structures, r²SCAN+rVV10 converged them, and any other method is a single point on those. Energies have no zero-point terms. Each member has the fastest of its searched reactions, by transition-state theory at 250 °C and 10 Pa, so the sort can change along the series. A product can fall back until its by-product leaves, or until a further step uses it up, which is assumed to take a second. An H atom that splits off an arriving molecule on a metal is assumed not to return. The layer is one packing in a small periodic cell, on an ideal slab, and a missing molecule repeats in every cell. A real layer has a range of gaps, and boundaries and dirt, and can spread aside to make room. A co-reactant can also change it, as by hydrolysing a silane's remaining ligands. So these numbers don't say whether a real film grows. No barrier in a layer has been checked against a measurement. Forty cases on layers were searched again, from another seed and with twice the effort. In r²SCAN+rVV10, 76 bound states moved by 0.06 eV on average (5% of the binding), and three were lower by 0.2 to 0.9 eV. 126 reactions' tops moved by 0.15 eV (13% of their mean distance from the gas's level): 12 were lower by 0.2 to 1.3 eV, and 14 higher by 0.2 to 1.0. So the fastest rate at 250 °C moved over a hundredfold on 17 of 75 faces. Both searches share their potentials and their rules for sites, and can miss the same path. These are calculated steps on ideal slabs, and no forecast of whether or where a film grows, even where the methods agree. A rule that we built on such steps called 22 of 50 published cases of selective deposition rightly (44%), where always saying “no selectivity” gets 25."], "members": [{"member": "Ru(EtCp)₂ [bis(ethylcyclopentadienyl)ruthenium]", "note": "Ru(EtCp)₂ → C₁₄H₁₇Ru* + H*, by C–H scission, with the H going to the face's N. Its top is a constrained structure, and no saddle. ", "r²SCAN+rVV10": -0.25, "rev-vdW-DF2": -0.01, "optB88-vdW": -0.3}, {"member": "Ru(tmm)(CO)₃ [tricarbonyl(trimethylenemethane)ruthenium]", "note": "Ru(tmm)(CO)₃ → Ru(tmm)(CO)₂* + CO*. Its top is a constrained structure, and no saddle.", "r²SCAN+rVV10": -0.22, "rev-vdW-DF2": 0.13, "optB88-vdW": -0.17}], "agreement": {"margin": 0.1, "all methods": {"on_each_member's_sign": {"agree": 0, "disagree": 1, "too_close_to_tell": 1}, "on_each_pair's_order": {"agree": 0, "disagree": 0, "too_close_to_tell": 1}}, "rev-vdW-DF2 against r²SCAN+rVV10": {"on_each_member's_sign": {"agree": 0, "disagree": 1, "too_close_to_tell": 1}, "on_each_pair's_order": {"agree": 0, "disagree": 0, "too_close_to_tell": 1}, "mean_difference": 0.295, "mean_absolute_difference_as_percent_of_the_mean_size": 125.5, "mean_absolute_difference_in_changes_between_members_as_percent_of_their_mean_size": null}, "optB88-vdW against r²SCAN+rVV10": {"on_each_member's_sign": {"agree": 2, "disagree": 0}, "on_each_pair's_order": {"agree": 0, "disagree": 0, "too_close_to_tell": 1}, "mean_difference": 0.0, "mean_absolute_difference_as_percent_of_the_mean_size": 21.3, "mean_absolute_difference_in_changes_between_members_as_percent_of_their_mean_size": null}}}]}